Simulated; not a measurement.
{"property": "nucleation of a metal on a surface: a small cluster, flat against heaped", "metal": "Ag", "atoms": 6, "substrate": "monolayer MoSe₂", "series": ["Ag clusters on monolayer MoSe₂, by the number of atoms", "Clusters of 6 atoms on monolayer MoSe₂, by the metal", "Clusters of 6 Ag atoms, by the substrate"], "slab": "It's one free-standing layer. Its cell has 48 atoms.", "method": "Plane-wave PAW DFT, with a dipole correction, a 2×2 k-mesh and 0.03 eV of Gaussian smearing, from which the energies are extrapolated to none. r²SCAN+rVV10 (cutoff 450 eV) chose the structures. PBEsol (420 eV) and rev-vdW-DF2 (420 eV) relaxed those again wherever they give a value, with no wider search. Each of these has its own lattice constant. HSE06+D3(BJ) (420 eV) gives single points on r²SCAN+rVV10's structures. In the DFT code each final energy had a search for lower electronic states with collinear spins, which doesn't try every magnetic order. There is no spin–orbit, zero-point or thermal term, and no vibrations were calculated. The free atom is in each method's lowest state, which needn't be the real atom's.", "search": "The learned potentials PET-MAD-S v1.6.0 and PET-OMat-S v1.0.0 (with D3) and a third one relaxed 506 random, grown and altered starts, and any that split or came within 4.3 Å of its periodic image was dropped. r²SCAN+rVV10 at 450 eV on a 1×1 k-mesh shifted off Γ began to relax 15 of their low structures, and went on with 7, of which 3 had the full settings. A potential also chose some of the relaxations' steps, but every structure here ends on DFT's own forces (at most 0.06 eV/Å, or 0.08 in the other relaxed methods).", "definitions": "A cluster is heaped if an atom sits on top of others, or stands over 1.2 Å above one and clearly further from the slab, so an upright one counts. Any other is called flat, and can be tilted, puckered or even three-dimensional. Either may be a saddle. One under which a bond of the slab has parted counts apart, as reacted. Reactions, alloying and defects weren't searched for. But for their difference, the energies are of the lower of flat and heaped, and a positive binding is a gain.", "known_errors": "This method missed our own marks against measurements. In r²SCAN+rVV10, dimers' binding on metals had a median error of 47% (0.09 eV; always guessing the measured median gives 34%), too strong in 6 of 14, with the right sign in 10 of 11 changes over 0.1 eV. Lone atoms' binding, nearly all on metals, had a median error of 26% (0.53 eV; always guessing the measured median gives 15%), too strong in 21 of 26, with the right sign in 48 of 62 changes over 0.1 eV. Whether the flat cluster of six is the lower gave the observed wetting in 50 of 59 pairs, and wrongly said 'wets' in 9 and 'does not wet' in 0, while guessing that metals alone are wetted gets 50. No nitride, silica or passivated face was among these. A search of twice the effort from another seed, on 25 random pairs of this sort, ended over 0.1 eV lower for 8 of 129 structures and as much higher for 1 (by at most 1.2 eV, or 11% of that one's binding against free atoms). It found 6 forms that the first hadn't, and missed 3. With a denser mesh (and a metal one layer thicker) or a wider sheet, the binding per atom of 12 clusters of four against free atoms moved by at most 0.09 eV (2%). Heaped less flat moved by at most 0.11 eV (10% of its mean size), but for one case whose new search missed the lowest heap, by 2.0 eV.", "doubts": ["Some of these results are doubtful; see the notes after them."], "note": "Its flat form's atoms differ in height by 1.1 Å, so that form isn't a level layer.", "energies_eV": {"heaped less flat, for the whole cluster (positive if flat is lower)": {"r²SCAN+rVV10": -0.28, "PBEsol": -0.29, "rev-vdW-DF2": -0.17, "HSE06+D3(BJ)": -0.23}, "binding per atom, against lone adatoms": {"r²SCAN+rVV10": 1.12, "PBEsol": 1.12, "rev-vdW-DF2": 1.04, "HSE06+D3(BJ)": 1.01}, "binding of the last atom, against a lone adatom": {"r²SCAN+rVV10": 1.97, "PBEsol": 1.97, "rev-vdW-DF2": 1.82}, "energy per atom over the bulk metal": {"r²SCAN+rVV10": 1.2, "PBEsol": 1.15, "rev-vdW-DF2": 1.03}, "binding per atom, against free atoms": {"r²SCAN+rVV10": 1.97, "PBEsol": 1.94, "rev-vdW-DF2": 1.74, "HSE06+D3(BJ)": 1.88}, "binding against two clusters, of 4 and 2 atoms": {"r²SCAN+rVV10": 2.24, "PBEsol": 2.16, "rev-vdW-DF2": 1.93, "HSE06+D3(BJ)": 2.02}, "binding against two clusters, of 3 and 3 atoms": {"r²SCAN+rVV10": 2.49, "PBEsol": 2.44, "rev-vdW-DF2": 2.25}}, "agreement_on_the_sign": {"heaped less flat, for the whole cluster (positive if flat is lower)": "all 4 methods agree", "binding per atom, against lone adatoms": "all 4 methods agree"}, "structures_in_r²SCAN+rVV10": {"surface_cell_ang": [[13.22, 0.0], [6.61, 11.44]], "flat": {"shape": "three-dimensional", "raised_atoms": 0, "distances_between_neighbours_ang": [2.67, 2.67, 2.68, 2.68, 2.69, 2.69, 2.73, 2.73, 2.73], "each_atom's_nearest_in_the_slab_ang": ["Se 3.57", "Se 2.88", "Se 2.87", "Se 2.72", "Se 2.67", "Se 2.67"], "heights_over_the_clean_slab's_highest_atom_but_H_ang": [3.59, 2.87, 2.86, 2.57, 2.49, 2.49], "largest_move_of_a_slab_atom_but_H_ang": 0.03, "bader_charge_e": 0.26, "atoms'_Hirshfeld_moments_muB": [0.0, 0.0, 0.0, 0.0, 0.0, 0.0], "moment_of_the_cell_muB": 0.0, "highest_filled_and_lowest_empty_level_on_the_mesh_from_the_vacuum_eV": [-4.87, -3.95], "binding_within_the_cluster_lifted_off_and_frozen_eV": 9.27, "binding_of_that_frozen_cluster_to_the_slab_eV": 2.25, "distance_to_its_periodic_image_ang": 7.9, "atoms_from_its_middle_ang": ["Ag -1.25 -0.72 0.78", "Ag 1.38 -0.78 0.06", "Ag 0.02 1.59 0.05", "Ag 2.68 1.54 -0.25", "Ag -0.20 -2.91 -0.32", "Ag -2.63 1.29 -0.32"], "nearest_slab_atoms_ang": ["Se 0.12 -3.75 -2.83", "Se -3.19 1.99 -2.83", "Se 3.44 2.00 -2.82", "Se 0.11 2.00 -2.79", "Se 1.78 -0.89 -2.79"]}, "heaped": {"shape": "three-dimensional", "raised_atoms": 1, "distances_between_neighbours_ang": [2.7, 2.7, 2.7, 2.7, 2.71, 2.74, 2.74, 2.74, 2.78, 2.78], "each_atom's_nearest_in_the_slab_ang": ["Se 2.69", "Se 2.69", "Se 3.84", "Se 2.75", "Se 2.96, Se 3.04, Se 3.10", "Se 2.77"], "heights_over_the_clean_slab's_highest_atom_but_H_ang": [2.59, 2.58, 3.86, 2.54, 2.37, 2.53], "largest_move_of_a_slab_atom_but_H_ang": 0.03, "bader_charge_e": 0.34, "atoms'_Hirshfeld_moments_muB": [0.0, 0.0, 0.0, 0.0, 0.0, 0.0], "moment_of_the_cell_muB": 0.0, "highest_filled_and_lowest_empty_level_on_the_mesh_from_the_vacuum_eV": [-4.75, -3.91], "binding_within_the_cluster_lifted_off_and_frozen_eV": 9.28, "binding_of_that_frozen_cluster_to_the_slab_eV": 2.52, "distance_to_its_periodic_image_ang": 8.7, "atoms_from_its_middle_ang": ["Ag 2.32 0.20 -0.16", "Ag 0.90 -2.15 -0.17", "Ag -0.05 0.02 1.12", "Ag 0.57 2.30 -0.20", "Ag -1.97 1.20 -0.37", "Ag -1.77 -1.57 -0.22"], "nearest_slab_atoms_ang": ["Se 3.05 0.12 -2.75", "Se 1.40 -2.74 -2.75", "Se 1.37 3.00 -2.73", "Se -1.94 -2.73 -2.73", "Se -1.92 2.99 -2.73", "Se -3.57 0.13 -2.73", "Se -0.25 0.12 -2.71"]}}, "states_in_HSE06+D3(BJ)": {"flat": {"moment_of_the_cell_muB": 0.0, "highest_filled_and_lowest_empty_level_on_the_mesh_from_the_vacuum_eV": [-4.88, -3.74]}, "heaped": {"moment_of_the_cell_muB": 0.0, "highest_filled_and_lowest_empty_level_on_the_mesh_from_the_vacuum_eV": [-4.75, -3.69]}, "clean slab": {"band_edges_from_the_vacuum_on_a_3x3_mesh_through_Gamma_eV": [-5.72, -3.81]}, "D3's_part_of_heaped_less_flat_which_can_jump_with_coordination_eV": -0.11}, "lone_adatom": {"binding_against_the_free_atom_eV": {"r²SCAN+rVV10": 0.84, "PBEsol": 0.82, "rev-vdW-DF2": 0.7, "HSE06+D3(BJ)": 0.87}, "in_r²SCAN+rVV10": {"each_atom's_nearest_in_the_slab_ang": ["Se 2.81, Se 2.81, Se 2.82"], "heights_over_the_clean_slab's_highest_atom_but_H_ang": [2.08], "largest_move_of_a_slab_atom_but_H_ang": 0.02, "bader_charge_e": 0.2, "atoms'_Hirshfeld_moments_muB": [0.4], "moment_of_the_cell_muB": 1.0, "highest_filled_and_lowest_empty_level_on_the_mesh_from_the_vacuum_eV": [-4.29, -3.9]}}, "free_atom's_unpaired_electrons": {"r²SCAN+rVV10": 1.0, "PBEsol": 1.0, "rev-vdW-DF2": 1.0, "HSE06+D3(BJ)": 1.0}, "bulk_metal_cohesive_energy_eV": {"r²SCAN+rVV10": 3.17, "PBEsol": 3.09, "rev-vdW-DF2": 2.77}, "clean_slab_in_r²SCAN+rVV10": {"band_edges_from_the_vacuum_on_a_3x3_mesh_through_Gamma_eV": [-5.58, -4.01]}, "other_runs": "Those of the lone adatom, the clean slab and the other references are in this pair's record of two atoms, and each smaller cluster's in its own.", "notes_on_the_results": {"doubts": ["The program questioned the state or energy of the flat cluster of 5 in r²SCAN+rVV10 (unconfirmed_state) and the heaped cluster of 5 in r²SCAN+rVV10 (unconfirmed_state)."]}, "run_times": ["relaxations with a learned potential, and not DFT, 5 runs (54 atoms): 1 to 26 s each on one shared H100.", "search for a cluster's structures on the learned potential PET-MAD-S v1.6.0 (54 atoms): 216 s on 8 vCPUs (Intel Xeon).", "search for a cluster's structures on the learned potential PET-OMat-S v1.0.0 (54 atoms): 287 s on 8 vCPUs (AMD EPYC).", "r²SCAN+rVV10 points of a first look at a cluster, in the DFT code, 7 runs (54 atoms): 88 to 206 s each on 8 vCPUs (AMD EPYC, AMD EPYC 9755, Intel Xeon).", "r²SCAN+rVV10 points of a first look at a cluster (first steps chosen on PET-MAD-S v1.6.0, corrected to them), in the DFT code, 4 runs (54 atoms): 105 to 212 s each on 8 vCPUs (AMD EPYC, AMD EPYC 9755).", "r²SCAN+rVV10 points of a first look at a cluster (first steps chosen on PET-OMat-S v1.0.0, corrected to them), in the DFT code, 4 runs (54 atoms): 89 to 141 s each on 8 vCPUs (AMD EPYC, AMD EPYC 9755).", "r²SCAN+rVV10 points that relax a cluster (first steps chosen on PET-OMat-S v1.0.0, corrected to them), in the DFT code, 3 runs (54 atoms): 83 to 144 s each on 8 vCPUs (AMD EPYC, Intel Xeon).", "r²SCAN+rVV10 points that relax a cluster (first steps chosen on PET-MAD-S v1.6.0, corrected to them), in the DFT code (54 atoms): 128 s on 8 vCPUs (AMD EPYC).", "r²SCAN+rVV10 points that relax a cluster, with the search for lower states, in the DFT code, 2 runs (54 atoms): 412 to 541 s each on 16 vCPUs (AMD EPYC, Intel Xeon).", "r²SCAN+rVV10 points that relax a cluster, with the search for lower states (first steps chosen on PET-OMat-S v1.0.0, corrected to them), in the DFT code (54 atoms): 494 s on 16 vCPUs (Intel Xeon).", "PBEsol points that relax a cluster, with the search for lower states, in the DFT code (54 atoms): 171 s on 16 vCPUs (Intel Xeon).", "rev-vdW-DF2 points that relax a cluster, with the search for lower states, in the DFT code (54 atoms): 159 s on 16 vCPUs (AMD EPYC).", "HSE06+D3(BJ) single point of a cluster on its slab, with the search for lower states, in the DFT code, 2 runs (54 atoms): 1,518 to 1,982 s each on 32 vCPUs (Intel Xeon).", "r²SCAN+rVV10 single points of a cluster lifted off its slab, with the search for lower states, in the DFT code, 2 runs (6 atoms): 77 to 84 s each on 8 vCPUs (Intel Xeon).", "PBEsol points that relax a cluster, with the search for lower states (first steps chosen on PET-OMat-S v1.0.0, corrected to them), in the DFT code (54 atoms): 135 s on 16 vCPUs (AMD EPYC).", "rev-vdW-DF2 points that relax a cluster, with the search for lower states (first steps chosen on PET-OMat-S v1.0.0, corrected to them), in the DFT code (54 atoms): 216 s on 16 vCPUs (Intel Xeon)."]}